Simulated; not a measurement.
{"formula": "Ba4PdRe2O12", "space_group": "C2/m", "property": "effective masses", "method": {"name": "r²SCAN without spin–orbit coupling or phonons, as the bare bands' conductivity masses, averaged over each edge's carriers at 300 K", "program": "The DFT code and BoltzTraP2 26.3.1"}, "notes": ["A carrier's mass is the harmonic mean over directions.", "The distance to the next band is the least at one k-point, among the states within 0.1 eV of the edge.", "Spin–orbit coupling on its heavy atoms can change the masses markedly.", "Coordinates of k are in the reciprocal axes of the conventional cell.", "The remaining notes are on the crystal's structure and ground state.", "In our tests on compounds of Rh, Ir, Pd, Pt or Au with oxygen or a halogen, the gap in r²SCAN was typically 30 to 50% narrower than HSE06's, which may itself be too wide."], "caution": "Some of these results are doubtful; see the notes after them.", "values": {"electron_mass_mₑ": 2.6, "electron_masses_by_direction_mₑ": {"at 13° from c": 2.0, "along b": 2.5, "at 13° from the normal to the bc plane": 4.0}, "electron_density_of_states_mass_mₑ": 2.5, "effective_density_of_conduction_states_at_300_K_per_cm3": 9.8e+19, "conduction_bottom_at": "zone-boundary point k = (1, 0, 0)", "distance_to_the_next_conduction_band_eV": 0.13, "hole_mass_mₑ": 5.1, "hole_masses_by_direction_mₑ": {"at 5° from a": 2.6, "along b": 6.9, "at 5° from the normal to the ab plane": 16}, "hole_density_of_states_mass_mₑ": 6.7, "effective_density_of_valence_states_at_300_K_per_cm3": 4.3e+20, "valence_top_at": "zone-boundary point k = (1, 0, 0)", "distance_to_the_next_valence_band_eV": 0.03}, "structure": {"cell": {"a": 10.355, "b": 5.59, "c": 9.858, "beta": 105.88}, "sites": [["Ba", "4i", 0.1379, 0, 0.3949], ["Ba", "4i", 0.275, 0, 0.8616], ["Pd", "2a", 0, 0, 0], ["Re", "4i", 0.4417, 0, 0.2641], ["O", "4i", 0.2789, 0, 0.1282], ["O", "4i", 0.3787, 0, 0.6321], ["O", "8j", 0.0011, 0.2508, 0.1495], ["O", "8j", 0.1097, 0.2635, 0.6361]], "relaxed_in": "r²SCAN", "starting_structure": "a guess, made by putting other elements into another crystal's structure, and relaxing or resizing it with learned potentials"}, "ground_state": {"method": "r²SCAN", "program": "dft", "energy_above_hull_meV_per_atom": 0, "magnetic_order": "none"}, "notes_on_the_results": {"notes": ["The gap of these bands, 1.45 eV, is well under HSE06's with spin–orbit coupling, 2.44, so their edges may be other states than the real ones, or have other shapes."], "on_the_method": {"known_error": "We have no test on bands as narrow as its holes', whose masses depend strongly on the functional, and whose real carriers often hop as small polarons."}}, "run_times": {"this_property": ["r²SCAN single point with band energies, 5 runs (19 atoms, 32 k-points): from 13 s (bands at 59 k-points) to 29 s (bands at 124 k-points) on 16 vCPUs (Intel Xeon), summing to 1.8 min.", "r²SCAN single point with band energies (19 atoms, 32 k-points, bands at 1 k-point): 15 s on 4 vCPUs (Intel Xeon).", "BoltzTraP2, band interpolation and Boltzmann transport (19 atoms, 8 bands, 437 irreducible k-points): 7 s on 4 vCPUs (AMD EPYC).", "Together these used 30 vCPU-minutes."]}}